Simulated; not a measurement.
{"series": "Adsorption of ZrCp(NMe2)3 on the Cl-ended (100) faces of Si and Ge", "what_changes": "the share of Ge", "about": "These values are gathered from the members' own records, and the series may have further members that aren't given here. A pair of members is compared in the methods that have both. The methods disagree on it if two put it in opposite orders, each by more than any stated margin, and it's otherwise too close to tell if one is within that margin. Signs are counted likewise. A percentage is null where the mean size is within the margin. Agreement between methods doesn't show that they're right.", "quantities": [{"quantity": "adsorption energy, in eV", "methods_and_checks": ["Plane-wave PAW DFT, with one adsorbate in a periodic slab's cell. A learned potential proposed the poses, r²SCAN+rVV10 relaxed the best, and the other functionals took its lowest structure, which they relaxed again on metals and left as it was elsewhere, so another form may be lower in them. Each value is for the lowest structure found in which the adsorbate stays whole, counted from the clean slab and the free adsorbate, and is negative for binding. A member that reacted in every start, or in effect in its lowest structure, is missing. Reactions weren't searched for and no barrier was calculated, so a member with no remark on a lower product may be only metastable too. Members can also differ in their cell, as each one's coverage shows, and unlike surfaces in their slab's thickness and in how fully they're ended."], "members": [{"member": "Si(100)-(2×1), with one Cl on each dimer atom", "note": "0.8 per nm²; no bond to the surface; its class is unchecked against measurements; its own record has a doubt", "r²SCAN+rVV10": -0.63, "rev-vdW-DF2": -0.57, "RPBE-D3": -0.57, "HSE06-D3": -0.67}, {"member": "Si₀.₅Ge₀.₅(100)-(2×1), with one Cl on each dimer atom", "note": "0.8 per nm²; no bond to the surface; its class is unchecked against measurements; its own record has a doubt", "r²SCAN+rVV10": -0.64, "rev-vdW-DF2": -0.57, "RPBE-D3": -0.58, "HSE06-D3": -0.68}, {"member": "Ge(100)-(2×1), with one Cl on each dimer atom", "note": "0.8 per nm²; no bond to the surface; the search also met a lower product of a reaction, at -1.54 eV in r²SCAN+rVV10; its class is unchecked against measurements; its own record has a doubt", "r²SCAN+rVV10": -0.67, "rev-vdW-DF2": -0.66, "RPBE-D3": -0.63, "HSE06-D3": -0.66}], "agreement": {"margin": 0.05, "all methods": {"on_each_member's_sign": {"agree": 3, "disagree": 0}, "on_each_pair's_order": {"agree": 0, "disagree": 0, "too_close_to_tell": 3}}, "rev-vdW-DF2 against r²SCAN+rVV10": {"on_each_member's_sign": {"agree": 3, "disagree": 0}, "on_each_pair's_order": {"agree": 0, "disagree": 0, "too_close_to_tell": 3}, "mean_difference": 0.0467, "mean_absolute_difference_as_percent_of_the_mean_size": 7.2, "mean_absolute_difference_in_changes_between_members_as_percent_of_their_mean_size": null}, "RPBE-D3 against r²SCAN+rVV10": {"on_each_member's_sign": {"agree": 3, "disagree": 0}, "on_each_pair's_order": {"agree": 0, "disagree": 0, "too_close_to_tell": 3}, "mean_difference": 0.0533, "mean_absolute_difference_as_percent_of_the_mean_size": 8.2, "mean_absolute_difference_in_changes_between_members_as_percent_of_their_mean_size": null}, "HSE06-D3 against r²SCAN+rVV10": {"on_each_member's_sign": {"agree": 3, "disagree": 0}, "on_each_pair's_order": {"agree": 0, "disagree": 0, "too_close_to_tell": 3}, "mean_difference": -0.0233, "mean_absolute_difference_as_percent_of_the_mean_size": 4.6, "mean_absolute_difference_in_changes_between_members_as_percent_of_their_mean_size": null}}}]}